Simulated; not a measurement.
{"series": "Si at the grain boundaries of Al (fcc)", "what_changes": "the boundary", "about": "These values are gathered from the members' own records, and the series may have further members that aren't given here. A pair of members is compared in the methods that have both. The methods disagree on it if two put it in opposite orders, each by more than any stated margin, and it's otherwise too close to tell if one is within that margin. Signs are counted likewise. A percentage is null where the mean size is within the margin. Agreement between methods doesn't show that they're right.", "quantities": [{"quantity": "segregation energy, in eV: the guest's lowest form at the boundary less its lowest in the bulk, so negative where it's bound", "methods_and_checks": ["r²SCAN relaxations, from a learned potential's search, with the other methods as single points on those structures, scaled to their own lattices. They're at 0 K, with one guest in a small periodic cell. In our tests on 14 cases in metals, twice the area moved the lowest segregation energy by 0.04 eV on average (6% of the mean size, and at most 0.20 eV), and the change in the work of separation by 0.05 eV on average (5% of the mean size, and at most 0.39 eV). Harder searches on other potentials found a form over 0.05 eV lower, in the bulk or at the boundary, in none of 40 random cases, and on the faces in 1 of 40. This sort missed its lab check, of segregation energies in metals. Differences between guests' enthalpies in one metal were off by 0.43 eV, or 139% of their measured size. The median of three of our higher-energy boundaries stood for a polycrystal. Ours is the lowest site's energy at 0 K, while a measurement is made hot, and averages over many sites."], "members": [{"member": "Σ3 (111)[1-10] symmetric tilt boundary", "r²SCAN": -0.04, "PBEsol": -0.02, "RPBE": -0.02}, {"member": "Σ11 (113)[1-10] symmetric tilt boundary", "r²SCAN": -0.16, "PBEsol": -0.1, "RPBE": -0.1}, {"member": "Σ5 (001) twist boundary", "r²SCAN": -0.28, "PBEsol": -0.2, "RPBE": -0.2}, {"member": "Σ3 (112)[1-10] symmetric tilt boundary", "r²SCAN": -0.22, "PBEsol": -0.18, "RPBE": -0.17}, {"member": "Σ11 (332)[1-10] symmetric tilt boundary", "r²SCAN": -0.32, "PBEsol": -0.25, "RPBE": -0.24}, {"member": "Σ19 (331)[1-10] symmetric tilt boundary", "r²SCAN": -0.34, "PBEsol": -0.26, "RPBE": -0.25}, {"member": "Σ5 (310)[001] symmetric tilt boundary", "r²SCAN": -0.29, "PBEsol": -0.21, "RPBE": -0.21}, {"member": "Σ5 (210)[001] symmetric tilt boundary", "r²SCAN": -0.34, "PBEsol": -0.26, "RPBE": -0.26}, {"member": "Σ13 (510)[001] symmetric tilt boundary", "r²SCAN": -0.44, "PBEsol": -0.36, "RPBE": -0.34}], "agreement": {"margin": 0.05, "all methods": {"on_each_member's_sign": {"agree": 8, "disagree": 0, "too_close_to_tell": 1}, "on_each_pair's_order": {"agree": 25, "disagree": 0, "too_close_to_tell": 11}}, "PBEsol against r²SCAN": {"on_each_member's_sign": {"agree": 8, "disagree": 0, "too_close_to_tell": 1}, "on_each_pair's_order": {"agree": 26, "disagree": 0, "too_close_to_tell": 10}, "mean_difference": 0.0656, "mean_absolute_difference_as_percent_of_the_mean_size": 24.3, "mean_absolute_difference_in_changes_between_members_as_percent_of_their_mean_size": 16.9}, "RPBE against r²SCAN": {"on_each_member's_sign": {"agree": 8, "disagree": 0, "too_close_to_tell": 1}, "on_each_pair's_order": {"agree": 25, "disagree": 0, "too_close_to_tell": 11}, "mean_difference": 0.0711, "mean_absolute_difference_as_percent_of_the_mean_size": 26.3, "mean_absolute_difference_in_changes_between_members_as_percent_of_their_mean_size": 19.8}}}, {"quantity": "change in the ideal work of separation, in eV for each guest, when the boundary is parted into two free faces, with the guest in its lowest form on or just under either face", "methods_and_checks": ["r²SCAN relaxations, from a learned potential's search, with the other methods as single points on those structures, scaled to their own lattices. They're at 0 K, with one guest in a small periodic cell. In our tests on 14 cases in metals, twice the area moved the lowest segregation energy by 0.04 eV on average (6% of the mean size, and at most 0.20 eV), and the change in the work of separation by 0.05 eV on average (5% of the mean size, and at most 0.39 eV). Harder searches on other potentials found a form over 0.05 eV lower, in the bulk or at the boundary, in none of 40 random cases, and on the faces in 1 of 40. This sort passed its lab check, of the sign of a guest's effect on cohesion in metals. Most of those measurements are loose, and the size of the change is unchecked."], "members": [{"member": "Σ3 (111)[1-10] symmetric tilt boundary", "r²SCAN": -0.1, "PBEsol": -0.04, "RPBE": -0.07}, {"member": "Σ11 (113)[1-10] symmetric tilt boundary", "r²SCAN": -0.25, "PBEsol": -0.15, "RPBE": -0.22}, {"member": "Σ5 (001) twist boundary", "r²SCAN": -0.09, "PBEsol": 0.03, "RPBE": -0.11}, {"member": "Σ3 (112)[1-10] symmetric tilt boundary", "r²SCAN": -0.23, "PBEsol": -0.04, "RPBE": -0.18}, {"member": "Σ11 (332)[1-10] symmetric tilt boundary", "r²SCAN": -0.16, "PBEsol": -0.05, "RPBE": -0.17}, {"member": "Σ19 (331)[1-10] symmetric tilt boundary", "r²SCAN": -0.19, "PBEsol": -0.09, "RPBE": -0.21}, {"member": "Σ5 (310)[001] symmetric tilt boundary", "r²SCAN": -0.25, "PBEsol": -0.17, "RPBE": -0.24}, {"member": "Σ5 (210)[001] symmetric tilt boundary", "r²SCAN": -0.24, "PBEsol": -0.13, "RPBE": -0.2}, {"member": "Σ13 (510)[001] symmetric tilt boundary", "r²SCAN": -0.1, "PBEsol": 0.0, "RPBE": -0.08}], "agreement": {"margin": 0.05, "all methods": {"on_each_member's_sign": {"agree": 4, "disagree": 0, "too_close_to_tell": 5}, "on_each_pair's_order": {"agree": 14, "disagree": 0, "too_close_to_tell": 22}}, "PBEsol against r²SCAN": {"on_each_member's_sign": {"agree": 4, "disagree": 0, "too_close_to_tell": 5}, "on_each_pair's_order": {"agree": 18, "disagree": 0, "too_close_to_tell": 18}, "mean_difference": 0.108, "mean_absolute_difference_as_percent_of_the_mean_size": 60.2, "mean_absolute_difference_in_changes_between_members_as_percent_of_their_mean_size": 46.5}, "RPBE against r²SCAN": {"on_each_member's_sign": {"agree": 9, "disagree": 0}, "on_each_pair's_order": {"agree": 19, "disagree": 0, "too_close_to_tell": 17}, "mean_difference": 0.0144, "mean_absolute_difference_as_percent_of_the_mean_size": 14.3, "mean_absolute_difference_in_changes_between_members_as_percent_of_their_mean_size": 38.9}}}]}